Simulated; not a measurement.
{"formula": "Zr2Ni2Zn3", "space_group": "C2/m", "property": "Bader charges", "method": {"name": "r²SCAN, with Bader's analysis of the density", "program": "our DFT code", "known_error": "In our tests on over 100 crystals, our DFT code's and VASP's mean charges of an element differed by 0.01 e in the median, and by about 0.3 e at most, in perchlorates, where our DFT code's match a calculation with all the electrons."}, "notes": ["Sites are numbered by element in the order of the structure's list, and are given only where an element's atoms differ by 0.05 e or more.", "A Bader charge is not an oxidation state: in a salt it's usually smaller, and in an alloy it also counts how the atoms share the space.", "Our own script averages the atoms' charges, and gives any maximum of the density on a bond between two like atoms of a non-metal or metalloid to those atoms.", "Electrons between the atoms, as in an electride, count as an atom's unless the density has a maximum there."], "structure": {"cell": {"a": 8.91, "b": 4.073, "c": 6.289, "beta": 111.35}, "sites": [["Zr", "4i", 0.3565, 0, 0.2231], ["Ni", "4i", 0.3548, 0, 0.8037], ["Zn", "2a", 0, 0, 0], ["Zn", "4i", 0.1233, 0, 0.4388]], "relaxed_in": "r²SCAN", "starting_structure": "a guess, made by putting other elements into another crystal's structure, and relaxing or resizing it with learned potentials"}, "values": {"mean_charges_e": {"Zr": 1.47, "Ni": -1.04, "Zn": -0.28}, "charges_of_unlike_sites_e": {"Zn1": -0.18, "Zn2": -0.34}, "mean_basin_volumes_Å3": {"Zr": 14.8, "Ni": 16.0, "Zn": 14.9}}, "ground_state": {"method": "r²SCAN", "program": "our DFT code", "energy_above_hull_meV_per_atom": 0, "magnetic_order": "none"}, "run_times": {"this_property": ["Our DFT code, r²SCAN single point with Bader charges (7 atoms, 864 k-points): 18 s on 16 vCPUs (AMD EPYC)."]}}